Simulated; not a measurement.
{"formula": "Ti3VAl2", "space_group": "P-3m1", "property": "magnetic ground state among collinear orders", "method": {"name": "r²SCAN", "program": "dft", "known_error": "On metals of V to Ni other than oxides and halides in our tests, it told rightly whether a magnet has a net moment or is an antiferromagnet in 82 of 96, made strong magnets' net moments 14% too large on average, and gave moments to 13 of 22 that have no magnetic order. Its competing phases and elements may have used any of our builds. Put on one zero, their energies agreed within 0.13 meV per atom in nine of ten, but about one magnetic run in fifty ended in another state."}, "notes": ["The moments are spins alone, and a site's is that within a sphere whose radius is about 0.4 of its atom's shortest bond.", "A label such as Ti1 counts that element's sites, in the structure's order.", "Plain r²SCAN's moments in the antiferromagnetic metals that we tested were about right where the measured ones are large, but 1 to 2 μB too high where those are about 2 μB or less. Plain r²SCAN also gives moments, small or large, to many metals that have no magnetic order."], "caution": "Some of these results are doubtful; see the notes after them.", "structure": {"cell": {"a": 4.522, "c": 5.421}, "sites": [["Ti", "1a", 0, 0, 0], ["Ti", "2d", "1/3", "2/3", 0.2766], ["V", "1b", 0, 0, 0.5], ["Al", "2d", "1/3", "2/3", 0.7691]], "relaxed_in": "r²SCAN", "starting_structure": "a guess, made by putting other elements into another crystal's structure, and relaxing or resizing it with learned potentials"}, "values": {"magnetic_order": "antiferromagnetic", "kind_of_order_is_decided_in_this_method": false, "net_moment_μB_per_formula_unit": 0.0, "site_moments_μB": {"Ti1": [0.36, -0.36, 0.0], "Ti2": [0.59, -0.59, 0.14, -0.14], "V": [1.68, -1.68], "Al": [0.03, -0.03]}, "list_of_orders": [{"order": "parallel spins (0.3 μB on Ti)", "energy_meV_per_magnetic_atom": 0}, {"order": "the ground state's order (spins opposed in all of the Ti2–V pairs at 2.85 Å, all of the Ti2–Ti2 pairs at 4.07 Å, none of the V–V pairs at 4.51 Å and half at 5.45 Å)", "energy_meV_per_magnetic_atom": 5.2}, {"order": "spins opposed in all of the Ti2–V pairs at 2.85 Å, all of the Ti2–Ti2 pairs at 4.07 Å, none of the V–V pairs at 4.51 Å, all of the Ti2–Ti2 pairs at 5.45 Å and all of the V–V pairs at 5.45 Å", "energy_meV_per_magnetic_atom": 46}]}, "ground_state": {"method": "r²SCAN", "program": "dft", "energy_above_hull_meV_per_atom": 1}, "notes_on_the_results": {"notes": ["By their coarse meshes of k-points, the list's energies can be several meV off.", "The magnetic order is undecided, since the lowest states are too close to rank with confidence. One of them has a net moment of 0.8 μB per formula unit, and the values are for another. Spins are parallel out to 4.52 Å, and opposed in half of the V–V pairs at 5.42 Å and in half at 7.06 Å. The spins form (001) layers 5.4 Å apart, two up and two down.", "This is the lowest state found from seven collinear starts. The list's distances and energies, per V, are from rougher runs with fewer k-points, on the structure relaxed from parallel spins. With the two compared states relaxed and with the full k-points, this state lies 3.3 meV per V below parallel spins. The list leaves out further states, from +146 up.", "In its magnetic order, a distortion shifts atoms by up to 0.02 Å, which is averaged out in the structure that is given."]}}